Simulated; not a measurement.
{"formula": "In2Se5", "space_group": "Cc", "property": "relaxed structure and formation energy", "method": {"name": "r²SCAN+rVV10", "program": "dft", "known_error": "On layered crystals in our tests, it missed measured formation enthalpies by 0.08 eV per atom and volumes by 1.9% on average. Its competing phases and elements may have used any of our builds. Put on one zero, their energies agreed within 0.13 meV per atom in nine of ten, but about one magnetic run in fifty ended in another state."}, "notes": ["The hull is built from a list of measured and predicted phases of these elements, in the same method. Most of those were relaxed by a learned potential and then loosely by DFT, which in a few left the potential's cell as it was.", "A label such as In1 counts that element's sites, in the structure's order.", "The formation energy is relative to fcc In and trigonal Se.", "The gap in r²SCAN+rVV10 is typically 20 to 30% too narrow, by our tests."], "values": {"formation_energy_eV_per_atom": -0.463, "energy_above_hull_meV_per_atom": 19, "cohesive_energy_eV_per_atom": 3.15, "band_gap_eV": 1.41, "gap_is_direct": false, "least_direct_gap_eV": 1.52, "density_g_per_cm3": 5.35, "volume_Å3_per_atom": 27.71, "magnetic_order": "none", "dimensions_of_bonding": 2, "is_polar": true, "nearest_neighbours_Å": {"Se–Se": 2.38, "In–Se": 2.55}, "neighbours": {"In1 and In2": "5 Se (4 at 2.55 to 2.74 and 1 at 3.42 to 3.45 Å) [1 more Se at 3.65 to 3.68 Å]", "Se1": "4 In (3 at 2.63 to 2.74 and 1 at 3.42 Å)", "Se2": "2 Se at 2.38 and 2.40 Å (105° apart)", "Se3": "1 Se at 2.40 Å and 2 In at 2.56 and 3.45 Å", "Se4": "1 Se at 2.38 Å and 1 In at 2.55 Å (Se–Se–In 96°)", "Se5": "3 In (1 at 2.61, 1 at 2.64 and 1 at 2.71 Å)"}, "shortest_distances_of_other_pairs_Å": {"In–In": 3.6}, "lowest_mixture_of_other_formulas": [{"formula": "In2Se3", "space_group": "I4_1/amd", "share_of_atoms": 0.714, "formation_energy_eV_per_atom": -0.674, "structure_is_by_analogy": true}, {"formula": "Se", "share_of_atoms": 0.286}], "energy_above_that_mixture_meV_per_atom": 19}, "structure": {"cell": {"a": 4.091, "b": 15.516, "c": 12.247, "beta": 93.76}, "sites": [["In", "4a", 0, -0.0025, 0], ["In", "4a", 0.0418, 0.3797, 0.1914], ["Se", "4a", 0.0438, 0.0156, 0.7234], ["Se", "4a", 0.0786, 0.311, 0.6002], ["Se", "4a", 0.405, 0.3442, 0.4496], ["Se", "4a", 0.4629, 0.2765, 0.7476], ["Se", "4a", 0.4907, 0.1058, 0.4704]], "relaxed_in": "r²SCAN+rVV10", "before_relaxation": {"source": "a guess, made by putting other elements into another crystal's structure, and relaxing or resizing it with learned potentials", "space_group": "Cc", "cell": {"a": 4.084, "b": 15.722, "c": 12.794, "beta": 92.41}, "sites": [["In", "4a", 0, 0.0052, 0], ["In", "4a", 0.0202, 0.382, 0.1713], ["Se", "4a", 0.0208, 0.0167, 0.7118], ["Se", "4a", 0.0821, 0.306, 0.588], ["Se", "4a", 0.4219, 0.3395, 0.4457], ["Se", "4a", 0.4572, 0.2717, 0.7294], ["Se", "4a", 0.4909, 0.096, 0.4623]]}}, "notes_on_the_results": {"notes": ["DFT reaches this structure both by itself and after a learned potential has taken the relaxation's first steps. No distortion of lower symmetry was looked for, except any that an order of spins or orbitals brings, so the crystal may be unstable against one.", "Through its 5 Se, In1 shares edges with 3 In, and corners with 5 In (In–Se–In 102 to 169°). Through its 5 Se, In2 shares edges with 3 In, and corners with 3 In (In–Se–In 102 to 107°).", "The strongest bonds, judged by their lengths, form layers, and the shortest contact between those is In–Se at 3.42 Å.", "An estimate puts this formula's other structure higher. It rests on a stored DFT result in the DFT code's r²SCAN, shifted by a fit to the scale of the DFT code's r²SCAN+rVV10. Only the shift depends on a structure that a learned potential relaxed.", "No moments survive from a start with parallel spins.", "The band gap is indirect, from the zone-boundary point k = (0, 1, 0) to Γ. The least direct gap lies at Γ. Here k is in the reciprocal axes of the conventional cell."]}, "run_times": {"relaxation_and_ground_state": ["The learned potential PET-MAD, first guess at the structure, which DFT may not use (14 atoms): 14 s on 4 vCPUs (AMD EPYC).", "r²SCAN+rVV10 single point, 2 runs (14 atoms, 24 k-points, spin-polarised): 17 s each on 4 vCPUs (AMD EPYC).", "r²SCAN+rVV10 relaxation, 4 runs (14 atoms): from 12 s (20 k-points, 7 steps) to 18 s (24 k-points, 8 steps) on 16 vCPUs (AMD EPYC), summing to 62 s.", "r²SCAN+rVV10 single point with band energies (14 atoms, 24 k-points, bands at 66 k-points): 18 s on 16 vCPUs (AMD EPYC).", "r²SCAN+rVV10 single point with band energies, 2 runs (14 atoms, 24 k-points, bands at 15 k-points): 25 to 26 s each on 4 vCPUs (AMD EPYC).", "Together these used 28 vCPU-minutes."]}}